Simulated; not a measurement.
{"formula": "FrGa3", "space_group": "I-4m2", "property": "band gap", "method": {"name": "HSE06, without phonons or spin–orbit coupling, but for the values that name the coupling", "program": "dft", "known_error": "In our tests on 27 semiconductors to which it gave under 1 eV, HSE06 missed the measured gap by 0.2 eV on average."}, "notes": ["HSE06's band edges were sought on its k-mesh, at points where the ground state's bands lie at or near their edges, and where its own levels pointed to a narrower gap. So a place that symmetry doesn't fix is usually taken from those bands, and is only rough.", "The change that spin–orbit coupling makes to the gap is from HSE06 made self-consistent with it.", "Coordinates of k are in the reciprocal axes of the conventional cell.", "The remaining notes are on the crystal's structure and ground state.", "Nearly all the compounds of Fr from which the hull is built are copies of like elements' compounds, so a missing competing phase is likelier than usual."], "structure": {"cell": {"a": 6.473, "c": 15.465}, "sites": [["Fr", "2a", 0, 0, 0], ["Fr", "4f", 0, 0.5, 0.1278], ["Ga", "2b", 0, 0, 0.5], ["Ga", "8i", 0.2101, 0, 0.2263], ["Ga", "8i", 0.3086, 0, 0.388]], "relaxed_in": "r²SCAN", "starting_structure": "a guess, made by putting other elements into another crystal's structure, with its cell estimated from like compounds, by learned potentials and a fit to DFT's volumes"}, "values": {"band_gap_eV": 0.37, "gap_type": "indirect", "valence_top_at": "near k = (0.36, 0.36, 0)", "conduction_bottom_at": "near k = (0.39, 0.39, 1)", "least_direct_gap_eV": 0.6, "least_direct_gap_at": "near k = (0.38, 0.38, 1)", "band_gap_with_spin_orbit_eV": 0.36, "least_direct_gap_with_spin_orbit_eV": 0.6}, "ground_state": {"method": "r²SCAN", "program": "dft", "energy_above_hull_meV_per_atom": 0, "band_gap_eV": 0.24, "band_gap_with_spin_orbit_eV": 0.24, "magnetic_order": "none"}, "notes_on_the_results": {"notes": ["At their nearest, the two edges' k-points lie 0.25 Å⁻¹ apart."]}, "run_times": {"this_property": ["HSE06 single point with band energies, 5 runs (12 atoms): from 17 s (32 k-points, bands at 7 k-points) to 81 s (32 k-points, bands at 9 k-points) on 32 vCPUs, summing to 3.0 min.", "HSE06+SOC single point with band energies (12 atoms, 16 k-points, bands at 3 k-points): 7.1 min on 32 vCPUs (AMD EPYC).", "Together these used 5.4 vCPU-hours."]}}